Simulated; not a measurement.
{"subject": "Segregation of Ni to the Σ19 (331)[1-10] symmetric tilt boundary of Cu (fcc)", "series": ["Guests at the Σ19 (331)[1-10] symmetric tilt boundary of Cu (fcc), in which the guest changes", "Ni at the grain boundaries of Cu (fcc), in which the boundary changes", "Ni at the Σ19 (331)[1-10] symmetric tilt boundary of fcc metals, in which the host changes"], "method": "Plane-wave PAW r²SCAN, at a cutoff of 480 eV, with no spin–orbit coupling, zero-point energy or entropy. The periodic cell has 224 sites and one guest for every 1.11 nm² of the boundary, 10.1 Å from its images. Its size is fixed, and its second boundary, whose atoms are held, is 11.7 Å away. The learned potential PET-MAD proposed forms at the boundary from 24 starts. r²SCAN relaxed 7 of those forms, mostly the likeliest to be lowest. The perfect crystal, in a cell of 108 sites, was searched likewise. The starts had the guest both on sites and in holes, and an atom that it replaces goes to the perfect crystal. A guest beside a vacancy wasn't tried, and a large one may lie lower there. Relaxations ran to 0.015 eV/Å, looser than the program's default, on 4 k-points with a Gaussian smearing of 0.25 eV. Each energy is a single point on 24 k-points, at a smearing of 0.15 eV, with a search for lower electronic states, extrapolated to no smearing. In those the program solves a few k-points and interpolates to the rest, which isn't its default, and the search's trials take a coarser mesh. The other cells' meshes are about as dense. The other methods are such single points on r²SCAN's lowest structures, scaled to their own volume of Cu: PBEsol (360 eV, lengths × 0.9964) and RPBE (360 eV, lengths × 1.0269). Neighbours are an element's atoms up to 1.25 times as far as its nearest. A segregation energy is a form's energy less that of the guest's lowest form in the perfect crystal, so a negative one means that the boundary binds it. Whether the guest would dissolve or precipitate isn't tested.", "known_errors": "In our tests on 14 cases in metals, twice the area moved the lowest segregation energy by 0.04 eV on average (6% of the mean size, and at most 0.20 eV), and the change in the work of separation by 0.05 eV on average (5% of the mean size, and at most 0.39 eV). Harder searches on other potentials found a form over 0.05 eV lower, in the bulk or at the boundary, in none of 40 random cases, and on the faces in 1 of 40.", "lab_check": "This sort missed its lab check, of segregation energies in metals. Differences between guests' enthalpies in one metal were off by 0.43 eV, or 139% of their measured size. The median of three of our higher-energy boundaries stood for a polycrystal. Ours is the lowest site's energy at 0 K, while a measurement is made hot, and averages over many sites.", "clean_boundary": {"method": "r²SCAN", "crystal": "fcc", "sigma": 19, "disorientation_deg": 26.53, "energy_J_m2": 0.893, "excess_volume_A": 0.22, "work_of_separation_J_m2": 2.73, "roomiest_hole_radius_A": 2.01, "roomiest_hole_radius_in_the_bulk_A": 1.79, "repeat_in_coincidence_cells": 2, "found_by": "A search of 4,883 trials on interatomic potentials, ranked by the learned PET-MAD, varied the grains' slide, the boundary's number of atoms and its repeat, at the crystal's composition. r²SCAN relaxed the lowest candidates, and this is the lowest of those that ended soundly, or the simplest that ties with it. Another form lies within 3% of its energy."}, "in_the_perfect_crystal": [{"form": "in place of Cu", "r²SCAN": {"site_without_the_guest": {"neighbours": "12 Cu at a mean 2.53 Å", "Voronoi_volume_A3": 11.4}, "guest_to_neighbours_A": {"Cu": [2.51, 2.51, 2.52, 2.52, 2.52, 2.52, 2.52, 2.52, 2.52, 2.52, 2.52, 2.52]}, "guest_Voronoi_volume_A3": 11.3, "largest_move_of_the_host_A": 0.01, "guest_Bader_charge_e": -0.08}}], "at_the_boundary": [{"form": "in place of Cu, 2.7 Å from the plane (the tightest site)", "such_places_per_nm2": 7.18, "r²SCAN": {"site_without_the_guest": {"neighbours": "12 Cu at a mean 2.51 Å", "Voronoi_volume_A3": 11.1}, "guest_to_neighbours_A": {"Cu": [2.43, 2.43, 2.44, 2.45, 2.48, 2.48, 2.48, 2.49, 2.49, 2.52, 2.52, 2.72]}, "guest_Voronoi_volume_A3": 10.9, "largest_move_of_the_host_A": 0.03, "guest_Bader_charge_e": -0.09, "segregation_energy_eV": -0.04}}, {"form": "in place of Cu, 3.5 Å from the plane", "such_places_per_nm2": 7.18, "r²SCAN": {"site_without_the_guest": {"neighbours": "12 Cu at a mean 2.52 Å", "Voronoi_volume_A3": 11.3}, "guest_to_neighbours_A": {"Cu": [2.44, 2.47, 2.49, 2.49, 2.51, 2.51, 2.52, 2.52, 2.52, 2.52, 2.54, 2.54]}, "guest_Voronoi_volume_A3": 11.1, "largest_move_of_the_host_A": 0.03, "guest_Bader_charge_e": -0.08, "segregation_energy_eV": 0.01}}, {"form": "in place of Cu, 3.3 Å from the plane", "such_places_per_nm2": 7.18, "r²SCAN": {"site_without_the_guest": {"neighbours": "12 Cu at a mean 2.54 Å", "Voronoi_volume_A3": 11.6}, "guest_to_neighbours_A": {"Cu": [2.43, 2.47, 2.47, 2.52, 2.52, 2.52, 2.52, 2.54, 2.54, 2.56, 2.62, 2.62]}, "guest_Voronoi_volume_A3": 11.4, "largest_move_of_the_host_A": 0.03, "guest_Bader_charge_e": -0.08, "segregation_energy_eV": 0.03}}, {"form": "in place of Cu, 1.1 Å from the plane", "such_places_per_nm2": 7.18, "r²SCAN": {"site_without_the_guest": {"neighbours": "11 Cu at a mean 2.47 Å", "Voronoi_volume_A3": 11.2}, "guest_to_neighbours_A": {"Cu": [2.41, 2.41, 2.42, 2.43, 2.45, 2.46, 2.46, 2.49, 2.49, 2.52, 2.52]}, "guest_Voronoi_volume_A3": 11.0, "largest_move_of_the_host_A": 0.04, "guest_Bader_charge_e": -0.12, "segregation_energy_eV": 0.04}}, {"form": "in place of Cu, 1.8 Å from the plane", "such_places_per_nm2": 7.18, "r²SCAN": {"site_without_the_guest": {"neighbours": "11 Cu at a mean 2.51 Å", "Voronoi_volume_A3": 11.7}, "guest_to_neighbours_A": {"Cu": [2.42, 2.42, 2.44, 2.44, 2.49, 2.5, 2.51, 2.52, 2.52, 2.53, 2.54]}, "guest_Voronoi_volume_A3": 11.5, "largest_move_of_the_host_A": 0.04, "guest_Bader_charge_e": -0.1, "segregation_energy_eV": 0.06}}, {"form": "in place of Cu, 1.7 Å from the plane (the roomiest site)", "such_places_per_nm2": 7.18, "r²SCAN": {"site_without_the_guest": {"neighbours": "10 Cu at a mean 2.51 Å", "Voronoi_volume_A3": 12.4}, "guest_to_neighbours_A": {"Cu": [2.38, 2.45, 2.45, 2.47, 2.51, 2.51, 2.51, 2.51, 2.55, 2.55]}, "guest_Voronoi_volume_A3": 12.1, "largest_move_of_the_host_A": 0.03, "guest_Bader_charge_e": -0.07, "segregation_energy_eV": 0.09}}, {"form": "in place of Cu, 2.3 Å from the plane", "such_places_per_nm2": 7.18, "r²SCAN": {"site_without_the_guest": {"neighbours": "13 Cu at a mean 2.61 Å", "Voronoi_volume_A3": 12.1}, "guest_to_neighbours_A": {"Cu": [2.51, 2.51, 2.54, 2.54, 2.54, 2.55, 2.59, 2.59, 2.61, 2.62, 2.66, 2.72, 2.73]}, "guest_Voronoi_volume_A3": 11.9, "largest_move_of_the_host_A": 0.03, "guest_Bader_charge_e": -0.05, "segregation_energy_eV": 0.09}}], "lowest_form": {"segregation_energy_eV": {"r²SCAN": -0.04, "PBEsol": -0.04, "RPBE": -0.04}, "agreement": "In r²SCAN, PBEsol and RPBE the value is within 0.05 eV of zero."}, "cohesion": {"method": "The cell is parted at the weakest cut that was found for the clean boundary (others may be as weak) by 13 Å of vacuum, with a dipole correction, and relaxed. The change in the work of separation is the guest's energy on the faces less that in its lowest form at the boundary (Rice and Wang's measure), so a positive one strengthens it and a negative one embrittles it. This is ideal brittle parting, with no plasticity, and it matters only as far as the guest gathers there. r²SCAN relaxed 3 of the potential's forms on the faces.", "lab_check": "This sort passed its lab check, of the sign of a guest's effect on cohesion in metals. Most of those measurements are loose, and the size of the change is unchecked.", "with_the_guest_in_its_lowest_form_on_or_just_under_either_face": {"form": "in place of Cu, 1.5 Å beneath the outermost plane of a face", "r²SCAN": {"site_without_the_guest": {"neighbours": "11 Cu at a mean 2.52 Å", "Voronoi_volume_A3": 12.2}, "guest_to_neighbours_A": {"Cu": [2.44, 2.44, 2.47, 2.47, 2.49, 2.49, 2.52, 2.52, 2.53, 2.53, 2.54]}, "guest_Voronoi_volume_A3": 11.8, "largest_move_of_the_host_A": 0.04, "guest_Bader_charge_e": -0.11, "change_in_work_function_eV": 0.01, "segregation_energy_eV": 0.04}, "change_in_work_of_separation_eV_per_guest": {"r²SCAN": 0.08, "PBEsol": 0.08, "RPBE": 0.06}, "at_this_coverage": {"r²SCAN": {"J_m2": 0.01, "percent_of_the_clean_work": 0.4}}, "agreement": "The methods agree on the sign. In r²SCAN, PBEsol and RPBE it raises the work of separation of the boundary. They span 0.02 eV, or 25% of the largest."}, "with_the_guest_left_where_that_cut_finds_it": "the same form"}, "structure": {"about": "The lowest form at the boundary, relaxed in r²SCAN, in Å, from the guest outwards. The boundary is normal to z.", "cell": [[10.113, 0.0, 0.0], [5.057, 11.021, 0.0], [0.0, 0.0, 23.415]], "atoms": "Ni 0.00 0.00 0.00; Cu 1.26 -1.31 1.61; Cu -1.26 -1.31 1.61; Cu 1.26 1.87 0.94; Cu -1.26 1.87 0.94; Cu 0.00 -0.55 -2.41; Cu -1.26 1.46 -1.56; Cu 1.26 1.46 -1.56; Cu -1.26 -2.01 -0.76; Cu 1.26 -2.01 -0.76; Cu 2.52 0.00 0.00; Cu -2.52 0.00 0.00; Cu 0.00 0.57 2.66; Cu 0.00 -3.35 0.99; Cu 0.00 3.46 -0.62; Cu 2.53 -0.56 -2.43; Cu -2.53 -0.56 -2.43; Cu 2.52 0.57 2.68; Cu -2.53 0.57 2.68; Cu 0.00 -1.72 3.64; Cu 0.00 3.78 1.80; Cu 0.00 2.89 -3.13; Cu -1.26 -2.62 -3.13; Cu 1.26 -2.62 -3.13; Cu 2.52 -3.35 0.99; Cu -2.53 -3.35 0.99; Cu 3.79 -1.32 1.61; Cu -2.53 3.46 -0.62; Cu 2.53 3.46 -0.62; Cu -3.79 -1.32 1.61; Cu 3.79 1.88 0.95; Cu -3.79 1.88 0.95; Cu 0.00 -4.11 -1.39; Cu -1.26 0.89 -4.07; Cu 1.26 0.89 -4.07; Cu -3.79 1.46 -1.57; Cu 3.79 1.46 -1.57; Cu 3.79 -2.02 -0.76; Cu -3.79 -2.02 -0.76; Cu -2.53 -1.72 3.64; Cu 2.53 -1.72 3.64; Cu 2.52 3.78 1.80; Cu -2.53 3.78 1.80; Cu 0.00 2.16 4.45; Cu -2.53 2.89 -3.13; Cu 2.53 2.89 -3.13; Cu 0.00 -1.12 -4.87; Cu 2.53 -4.11 -1.39; Cu -2.53 -4.11 -1.39; Cu 5.06 0.00 0.00; Cu -1.26 0.02 5.03; Cu 1.27 0.02 5.03; Cu -1.26 4.90 -2.20; Cu 1.26 4.90 -2.20; Cu -2.53 2.16 4.45; Cu 2.53 2.16 4.45; Cu -3.79 -2.62 -3.13; Cu 3.79 -2.62 -3.13; Cu -2.53 -1.12 -4.87; Cu 2.53 -1.12 -4.87; Cu -3.79 0.89 -4.07; Cu 3.79 0.89 -4.07; Cu -5.06 -0.56 -2.43; Cu 1.26 -5.50 0.41; Cu -1.27 -5.50 0.41; Cu 0.00 -4.95 2.76; Cu 5.05 0.57 2.67; Cu 1.26 4.19 3.82; Cu -1.26 4.19 3.82; Cu -1.26 -3.62 4.48; Cu 1.27 -3.62 4.48; Cu 0.00 -4.68 -3.84; Cu 0.00 2.33 -5.65; Cu -5.06 -3.35 0.99; Cu 5.06 3.45 -0.62; Cu -2.52 -4.95 2.76; Cu 2.53 -4.95 2.76; Cu -3.79 0.02 5.03; Cu 3.79 0.02 5.03; Cu 0.00 -2.05 6.05; Cu -5.05 -1.72 3.64; Cu -1.26 -3.21 -5.50; Cu 1.26 -3.21 -5.50; Cu -1.26 4.33 -4.70; Cu 1.26 4.33 -4.70; Cu -2.53 -4.68 -3.84; Cu 2.53 -4.68 -3.84; Cu 5.05 3.78 1.80; Cu 3.79 4.90 -2.20; Cu -2.53 2.33 -5.65; Cu 2.53 2.33 -5.65; Cu 5.06 2.89 -3.13; Cu -5.06 -4.11 -1.39; Cu -3.79 -5.50 0.41; Cu -1.26 0.26 -6.68; Cu 1.27 0.26 -6.68; Cu 3.79 4.19 3.82; Cu -2.53 -2.05 6.05; Cu 2.53 -2.05 6.05; Cu -3.79 -3.62 4.48; Cu 0.00 1.40 6.83; Cu 5.06 2.16 4.45; Cu -5.06 -1.12 -4.87; Cu -1.26 3.49 6.20; Cu 1.27 3.49 6.20; Cu -3.79 -3.21 -5.50; Cu -2.53 1.40 6.83; Cu 2.53 1.40 6.83; Cu 3.79 4.33 -4.70; Cu 0.00 -1.88 -7.25; Cu -5.05 -4.95 2.76; Cu -3.79 0.26 -6.68; Cu 3.79 0.26 -6.68; Cu 0.00 -5.50 5.43; Cu -1.26 -0.61 7.64; Cu 1.27 -0.61 7.64; Cu -5.06 -4.68 -3.84; Cu -2.53 -1.88 -7.25; Cu 2.53 -1.88 -7.25; Cu 5.06 2.33 -5.65; Cu 3.79 3.49 6.20; Cu -2.53 -5.50 5.43; Cu 2.53 -5.50 5.43; Cu -5.05 -2.05 6.05; Cu 0.00 -5.24 -6.27; Cu -1.26 -4.05 7.00; Cu 1.27 -4.05 7.00; Cu 6.32 4.90 -2.20; Cu 0.00 2.00 -8.06; Cu -1.26 3.91 -7.22; Cu 1.27 3.91 -7.22; Cu -6.32 -5.50 0.41; Cu 6.32 4.19 3.82; Cu -3.79 -0.61 7.64; Cu 3.79 -0.61 7.64; Cu -6.32 -3.62 4.48; Cu -2.53 -5.24 -6.27; Cu 2.53 -5.24 -6.27; Cu 5.06 1.40 6.83; Cu -2.53 2.00 -8.06; Cu 2.53 2.00 -8.06; Cu -1.26 -3.91 -7.89; Cu 1.27 -3.91 -7.89; Cu -3.79 -4.05 7.00; Cu 0.00 -2.61 8.57; Cu -6.32 -3.21 -5.50; Cu 6.32 4.33 -4.70; Cu 0.00 -0.29 -9.03; Cu -5.05 -1.88 -7.25; Cu 3.80 3.91 -7.22; Cu -1.26 2.90 8.57; Cu 1.27 2.90 8.57; Cu -5.05 -5.50 5.43; Cu 0.00 4.96 7.86; Cu -2.53 -2.61 8.57; Cu 2.53 -2.61 8.57; Cu 0.00 0.83 9.28; Cu -2.53 -0.29 -9.03; Cu 2.53 -0.29 -9.03; Cu 6.32 3.49 6.20; Cu -3.79 -3.91 -7.89; Cu -5.06 -5.24 -6.27; Cu -2.53 4.96 7.86; Cu 2.53 4.96 7.86; Cu -2.53 0.83 9.28; Cu 2.53 0.83 9.28; Cu 5.06 2.00 -8.06; Cu 3.79 2.90 8.57; Cu -6.32 -4.05 7.00; Cu -1.26 -1.18 10.14; Cu 1.27 -1.18 10.14; Cu -5.05 -2.61 8.57; Cu -1.26 1.60 -10.09; Cu 1.27 1.60 -10.09; Cu -5.05 -0.29 -9.03; Cu 0.00 5.22 -8.95; Cu 6.32 3.91 -7.22; Cu 0.00 -3.51 -9.91; Cu 5.06 4.96 7.86; Cu 5.06 0.83 9.28; Cu -1.26 -4.62 9.51; Cu 1.27 -4.62 9.51; Cu -2.53 5.22 -8.95; Cu 2.53 5.22 -8.95; Cu -2.53 -3.51 -9.91; Cu 2.53 -3.51 -9.91; Cu -6.32 -3.91 -7.89; Cu -3.79 -1.18 10.14; Cu 3.79 -1.18 10.14; Cu -3.79 1.60 -10.09; Cu 3.80 1.60 -10.09; Cu -1.26 -1.60 -10.75; Cu 1.27 -1.60 -10.75; Cu 6.32 2.90 8.57; Cu 0.00 4.39 10.31; Cu -3.79 -4.62 9.51; Cu -1.26 2.30 10.94; Cu 1.26 2.30 10.94; Cu 0.00 3.63 -10.72; Cu -2.53 4.39 10.31; Cu 2.53 4.39 10.31; Cu -3.79 -1.60 -10.75; Cu 3.80 -1.60 -10.75; Cu 5.06 5.22 -8.95; Cu 0.00 -3.18 11.09; Cu -2.53 3.63 -10.72; Cu 2.53 3.63 -10.72; Cu -5.05 -3.51 -9.91; Cu 0.00 0.28 -11.71; Cu -2.53 -3.18 11.09; Cu -3.79 2.30 10.94; Cu 3.79 2.30 10.94; Cu 2.53 -3.18 11.09; Cu -2.53 0.28 -11.71; Cu 2.53 0.28 -11.71; Cu 5.06 4.39 10.31; Cu -6.32 -4.62 9.51; Cu 5.06 3.63 -10.72; Cu -1.26 -5.25 -11.30; Cu 1.27 -5.25 -11.30; Cu -5.06 -3.18 11.09; Cu 5.06 0.28 -11.71; Cu -3.79 -5.25 -11.30; Cu -6.32 -5.25 -11.30"}, "run_times": ["relaxations with the learned potential PET-MAD, which propose the guest's sites, 3 runs (108 to 224 atoms): 90 to 416 s each on 16 vCPUs (AMD EPYC, Intel Xeon).", "r²SCAN relaxation, 4 runs (108 to 109 atoms): 104 to 298 s each on 8 vCPUs (AMD EPYC).", "r²SCAN single point, with a search for lower electronic states, in the DFT code, 3 runs (108 to 224 atoms): 27 to 94 s each on one H200.", "PBEsol stresses of the perfect crystal, for its lattice, in the DFT code (1 atoms): 4 s on 16 vCPUs (AMD EPYC).", "PBEsol single point, with a search for lower electronic states, in the DFT code, 2 runs (108 atoms): 322 to 393 s each on 8 vCPUs (AMD EPYC).", "RPBE stresses of the perfect crystal, for its lattice, in the DFT code (1 atoms): 5 s on 16 vCPUs (AMD EPYC).", "RPBE single point, with a search for lower electronic states, in the DFT code, 2 runs (108 atoms): 355 to 446 s each on 8 vCPUs (AMD EPYC).", "r²SCAN relaxation (224 atoms): 425 s on 16 vCPUs (AMD EPYC).", "r²SCAN relaxation, 7 runs (224 atoms): 313 to 1,586 s each on 32 vCPUs (AMD EPYC, Intel Xeon).", "r²SCAN relaxation, 5 runs (224 atoms): 20 to 38 s each on one H100.", "r²SCAN single point, with a search for lower electronic states, in the DFT code (224 atoms): 1,161 s on 32 vCPUs (AMD EPYC).", "r²SCAN single point, with a search for lower electronic states, in the DFT code, 9 runs (224 atoms): 59 to 108 s each on one H100.", "PBEsol single point, with a search for lower electronic states, in the DFT code, 2 runs (224 atoms): 41 to 56 s each on one H100.", "PBEsol single point, with a search for lower electronic states, in the DFT code, 2 runs (224 atoms): 34 to 49 s each on one H200.", "RPBE single point, with a search for lower electronic states, in the DFT code, 2 runs (224 atoms): 41 to 65 s each on one H100.", "RPBE single point, with a search for lower electronic states, in the DFT code, 2 runs (224 atoms): 33 to 46 s each on one H200.", "r²SCAN relaxation (224 atoms): 27 s on one H200."]}